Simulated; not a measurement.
{"title": "Diffusion of Zn through orthorhombic MoN, as an interstitial", "series": ["Guests in orthorhombic MoN, between the sites", "Zn in conducting nitrides, between the sites"], "method": "Plane-wave PAW DFT in our DFT code, in a neutral periodic cell of the ideal crystal, of fixed size, at 0 K, with no zero-point energy or spin–orbit coupling. The learned potential PET-OMat-S 1.0 proposed starting structures, and gives none of the values. r²SCAN relaxed them with quicker settings: a 2×2×2 k-mesh, a smearing of 0.2 eV, coarser grids, larger cores for a host's late metals, and plane waves that fade out around 390 eV. r²SCAN's energies are single points at those structures, on a 7×7×6 mesh (interpolated from a coarser one) with that cutoff at 510 eV and a search for lower electronic and magnetic states, and are extrapolated from a smearing of 0.1 eV to none. PBEsol, RPBE and optB86b-vdW gave single points on the coarse mesh, with spin only where r²SCAN has moments and with those structures stretched to each one's own lattice, and take r²SCAN's correction for the mesh.", "search": "The potential found 21 forms and tried 80 paths between them. r²SCAN then made 29 relaxations, screened the saddles that could matter by single points, and made 19 climbing-image elastic bands, from bent starts. No saddle's vibrations were calculated. The search lets the guest push out a host atom that stays near, but adds no other defect to the ideal crystal. This is diffusion through the perfect lattice, while in a real film grain boundaries are often much faster.", "definitions": "The migration barrier is the highest saddle of the lowest path found on which the guest can travel without end, over the defect's lowest form. The highest saddle over the guest's own element is the solution energy plus the barrier. The guest comes from hexagonal close-packed Zn. A relaxation volume is by how much the defect would swell the crystal at a fixed shape (which the bulk modulus also assumes), and directions are on the conventional cell's three axes.", "known_errors": "Interstitials' barriers in compounds haven't been checked against measurements. In tests, a final mesh 1.6 times as dense moved 9 barriers by 0.01 eV on average (0.4% of their size, and 0.03 eV at most), and 21 vacancies' formation energies by 0.03 eV on average (1.4% of their size, and 0.13 eV at most). Cells of twice the size moved 14 barriers by 0.09 eV on average (3.0% of their size, and 0.39 eV at most), and 12 vacancies' formation energies by 0.07 eV on average (2.3% of their size, and 0.29 eV at most). VASP in our DFT code's place moved 7 barriers by 0.01 eV on average (0.3% of their size, and 0.02 eV at most), and 4 vacancies' formation energies by 0.01 eV on average (0.3% of their size, and 0.02 eV at most). The search can miss a lower path or form. Of 53 routes that a test searched again, twice as hard and with other potentials, 4 ended with a saddle or a resting form over 0.1 eV lower, and 2 with one that much higher, by up to 23% of the barrier. ", "doubts": ["Some of these results are doubtful; see the notes after them."], "host": {"name": "orthorhombic MoN", "structure": "MnP type, a distortion of the NiAs stacking, as a model of the hexagonal δ phase, which is unstable at 0 K in r²SCAN", "space_group": "Pnma (62)", "r²SCAN lattice constants, Å": [5.619, 2.854, 5.016], "r²SCAN bulk modulus, GPa": 355, "supercell": "96 sites, at least 10.24 Å from their images", "formation energy, eV per atom": {"r²SCAN": -0.51, "PBEsol": -0.61, "RPBE": -0.22, "optB86b-vdW": -0.59}, "r²SCAN mean Bader charges, e": {"Mo": 1.48, "N": -1.48}, "r²SCAN chemical potentials, in eV from the pure elements'": {"Mo-rich": {"Mo": 0.0, "N": -1.03}, "N-rich": {"Mo": -1.03, "N": 0.0}}}, "values": {"migration barrier, eV": {"r²SCAN": 1.58, "PBEsol": 1.91, "RPBE": 1.75, "optB86b-vdW": 1.79}, "solution energy, eV": {"r²SCAN": 7.79, "PBEsol": 7.19, "RPBE": 7.04, "optB86b-vdW": 7.22}, "highest saddle over the guest's own element, eV": {"r²SCAN": 9.36, "PBEsol": 9.11, "RPBE": 8.79, "optB86b-vdW": 9.01}, "directions": "That barrier is for travel along [0 1 0] or any equivalent.", "migration barrier within the (1 0 0) plane or any equivalent, eV": {"r²SCAN": 1.72, "PBEsol": 1.97, "RPBE": 1.82, "optB86b-vdW": 1.86}, "migration barrier in all three dimensions, eV": {"r²SCAN": 1.97, "PBEsol": 3.15, "RPBE": 2.55, "optB86b-vdW": 2.78}, "agreement": "r²SCAN, PBEsol, RPBE and optB86b-vdW put the migration barrier from 1.58 to 1.91 eV, a spread of 21% of r²SCAN's value."}, "rates": {"about": "Each is log₁₀ of a rate in s⁻¹, as ν exp(−E/kT) with that functional's energy. ν is 6 THz, the frequency in a sine-shaped well of the limiting hop's r²SCAN height, length and mass. That leaves out the entropy and the number of equivalent hops, which can add two or more decades, and an error of 0.1 eV is 0.75 decades at 400 °C.", "one interstitial's passages over the highest saddle": {"100 °C": {"r²SCAN": -8.5, "PBEsol": -13.1, "RPBE": -10.9, "optB86b-vdW": -11.4}, "400 °C": {"r²SCAN": 1.0, "PBEsol": -1.6, "RPBE": -0.3, "optB86b-vdW": -0.6}, "800 °C": {"r²SCAN": 5.4, "PBEsol": 3.8, "RPBE": 4.5, "optB86b-vdW": 4.4}}}, "the lowest form, in r²SCAN": {"form": "The guest lies off the sites, 1.62 Å from the nearest.", "guest's nearest atoms' distances, Å": {"N": [1.86, 1.87, 1.88], "Mo": [2.38, 2.39, 2.4, 2.4, 2.41]}, "guest's Bader charge, e": 0.64, "guest's Bader volume, Å³": 7.4, "guest's moment, μB": 0.0, "relaxation volume, Å³": 16.0, "atoms around the guest (x y z from it, Å)": "N 0.06 1.62 -0.91; N -0.17 -0.02 1.86; N 0.08 -1.69 -0.82; Mo -1.59 -0.06 -1.76; Mo 1.43 1.59 1.05; Mo 1.41 -1.63 1.07; Mo 1.42 -0.07 -1.94; Mo -1.58 1.62 0.82; Mo -1.56 -1.66 0.80; N 2.63 -0.02 0.01; N -2.94 -0.02 -0.03; N -0.15 2.82 1.74; N -0.16 -2.91 1.74; N -0.10 -0.05 -3.39"}, "the highest saddle, in r²SCAN": {"on a hop in which": "the guest moves 1.62 Å and an atom of N moves 1.61 Å", "guest's nearest atoms' distances, Å": {"N": [1.77, 2.22, 2.25], "Mo": [2.25, 2.25]}, "guest's Bader charge, e": 0.38, "guest's Bader volume, Å³": 9.6, "guest's moment, μB": 0.0, "relaxation volume, Å³": 20.1, "atoms around the guest (x y z from it, Å)": "N 1.58 0.69 0.38; N 0.32 -0.72 -2.08; Mo -1.30 0.87 -1.62; N 0.20 -2.21 0.40; Mo -1.29 -0.90 1.61; Mo 1.83 -0.99 1.38; Mo 1.86 0.77 -1.52; N -2.45 -0.78 -0.46; Mo -1.18 2.10 1.34; Mo -1.11 -2.27 -1.43; N 0.36 2.08 -2.17; Mo 1.74 -2.25 -1.14; N 0.34 -0.80 2.94; Mo 1.78 2.31 1.33; N -2.51 2.11 -0.45; N 3.24 -0.84 -0.47; N 0.23 3.41 0.35; N -2.63 0.66 2.11"}, "path": {"about": "Energies here are r²SCAN's with the quicker settings, over form A, which is the lowest with the final ones. These hops can be repeated without end, and each round advances the guest by 2.85 Å along [0 1 0] on average.", "forms": {"A": {"energy, eV": 0.0, "form": "The guest lies off the sites, 1.62 Å from the nearest."}, "B": {"energy, eV": 1.1, "form": "The guest is on a site of N, 0.19 Å from its centre. An atom of N lies off the sites, 1.73 Å from the guest."}}, "hops": [{"from": "A", "to": "B", "in which": "the guest moves 1.62 Å and an atom of N moves 1.61 Å", "top, eV": 1.53}, {"from": "B", "to": "A", "in which": "the guest moves 1.62 Å and an atom of N moves 1.61 Å", "top, eV": 1.53}]}, "notes_on_the_results": {"doubts": ["With the quicker settings the perfect supercell distorts by itself, and gains 0.07 eV. Its defects may distort it differently, so their energies are uncertain by about that much."]}, "run_times": ["r²SCAN relaxation of the perfect supercell, in our DFT code (96 atoms): 48 s on 16 vCPUs (AMD EPYC).", "r²SCAN single points at the full cutoff, on the fine mesh with a search for lower electronic states, and on the coarse mesh, in our DFT code (96 atoms): 607 s on 16 vCPUs (AMD EPYC).", "single points in PBEsol, RPBE, optB86b-vdW, in our DFT code (96 atoms): 63 s on 8 vCPUs (AMD EPYC).", "relaxations of a reference crystal or molecule in each functional, in our DFT code, 8 runs (1 to 8 atoms): 6 to 66 s each on 8 vCPUs (AMD EPYC).", "a search for forms and paths with the learned potential PET-OMat-S 1.0, which only proposes structures (97 atoms): 854 s on 8 vCPUs (Intel Xeon).", "a stretch of the search for the lowest path, which is many r²SCAN relaxations and elastic bands, in our DFT code (97 atoms): 401 s on one H100.", "r²SCAN single points at the full cutoff, on the fine mesh with a search for lower electronic states, and on the coarse mesh, in our DFT code, 7 runs (97 atoms): 31 to 38 s each on one H100.", "single points in PBEsol, RPBE, optB86b-vdW, in our DFT code (97 atoms): 29 s on one H100."]}